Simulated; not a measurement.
{"material": "Cmcm Sr₂Ta₂O₇(010) on I4mm BaSrTi₂O₆(100) [perovskite (110)]", "family": "junctions of semiconductors and insulators", "design": {"substrate": "BaSrTi2O6", "film": "Sr2Ta2O7", "fit": 1}, "method": "One abrupt interface between two stoichiometric slabs in vacuum, at 0 K, with the film strained to the substrate. Indices are on the axes of each space group's standard setting. Each crystal was relaxed beforehand in r²SCAN+rVV10 in VASP. The learned potential PET-MAD ranked its faces and endings, and with D3 chose the arrangement, and but for magnetic metals and some other magnets set the film's thinning and inner displacements and each slab's far face, which DFT holds as they are. r²SCAN+rVV10 in our DFT code (PAW, 480 eV, dipole correction) relaxed up to 6 Å on each side of the interface, and the same atoms of each slab alone, for up to three pairs of endings. The values are those of the pair with the highest work of separation less the cost of its two cuts, which is the potential's less what the bare slabs gain in DFT. Band edges are those of the unstrained bulk crystals in HSE06, plus any spin–orbit shift from r²SCAN in VASP, lined up by the atoms' potentials in each slab's middle, and followed to the interface along any field there.", "check_against_measurements": {"summary": "The valence offsets were compared with published measurements on 103 pairs, whatever face was measured, and the conduction offsets on 40, many of them derived from measured gaps. They were 0.91 and 0.93 eV off (root mean square). Half of the valence offsets were within 0.38 eV, but 19 missed by over 1 eV, and the worst by 3.9 eV. Sorted afterwards, those with a face that is said to be made neutral by a partly filled plane, or with a warning of a field, did no better than predicting no change, and those with a gap of over 6 eV were about 1.2 eV off. The work and the dipole are unchecked. About a fifth of the library was added after this comparison: most of its magnets, ordered alloys and semimetals, every crystal of over 24 atoms, and those with Pr, Nd or a noble gas.", "properties": {"valence offset": {"bar": "missed, with a mean error in a change of 0.92 eV, against a bar of 0.35 and 1.76 for predicting no change", "least_change_taken_as_resolved": "0.95 eV"}, "conduction offset": {"bar": "missed, with a mean error in a change of 0.70 eV, against a bar of 0.35 and 1.42 for predicting no change", "least_change_taken_as_resolved": "0.95 eV"}}}, "known_limit": "Our DFT code often warns that a k-mesh, which is shifted off Γ, lacks the crystal's symmetry. For 107 bulk crystals with that warning, the HSE06 gaps were within 0.1 eV of VASP's. Its effect on the slabs is untested.", "warnings": ["BaSrTi₂O₆ is a small ordered cell, which stands for a crystal whose mixed atoms are usually disordered. Its gap and band edges may differ from a random one's by a few tenths of an eV.", "Nothing tests how far the two crystals would react in time, or whether this interface could be grown. Other faces, endings or oxygen contents can give very different values."], "caution": "Some of these results are doubtful; see the notes after them.", "substrate": {"formula": "BaSrTi2O6", "space_group": "I4mm", "lattice_lengths_A": [5.577, 5.577, 7.928], "face": "(100)", "cells_in_the_ending": 1, "outer_planes_before_relaxing": "O₂, BaSrTi₂O₂ at 1.4 Å, O₄ at 2.8 Å (the cut goes through a plane of O₄, and leaves it partly filled, with O₂)", "on_the_relaxed_bare_face": "each element's outermost atom lies at a depth of 0.0 Å for O, 0.9 Å for Ba, 1.1 Å for Sr and 1.2 Å for Ti", "hse06_gap_eV": 3.31, "r2scan_rvv10_gap_without_spin_orbit_coupling_eV": 2.23, "spin_orbit_coupling_included": true, "bare_ionisation_energy_eV": 7.03, "bare_electron_affinity_eV": 3.72}, "film": {"formula": "Sr2Ta2O7", "space_group": "Cmcm", "lattice_lengths_A": [3.955, 27.185, 5.689], "face": "(010)", "cells_in_the_ending": 1, "outer_planes_before_relaxing": "SrO₂, TaO at 1.6 Å", "on_the_relaxed_bare_face": "each element's outermost atom lies at a depth of 0.0 Å for O, 0.1 Å for Sr and 1.2 Å for Ta", "note": "The lattice lengths are the unstrained crystal's, and the bare levels the strained film's.", "hse06_gap_eV": 4.36, "r2scan_rvv10_gap_without_spin_orbit_coupling_eV": 3.43, "spin_orbit_coupling_included": true, "bare_ionisation_energy_eV": 7.02, "bare_electron_affinity_eV": 2.67}, "fit": "2 cells of Sr₂Ta₂O₇(010) on 1 of BaSrTi₂O₆(100), with [001] along [010], in 44.2 Å² and 158 atoms; the film is strained by +0.2% and −2.0% in the plane and +0.8% along its normal", "values": {"valence_offset_eV": -0.84, "conduction_offset_eV": 0.21, "work_of_separation_J_per_m2": 0.95, "shortest_distance_across_A": 2.4, "interface_dipole_eV": -0.85, "alignment": "straddling (type I), with the lower conduction edge in BaSrTi₂O₆ and the higher valence edge in BaSrTi₂O₆"}, "standard_errors": {}, "definitions": {"valence_offset_eV": "The film's valence edge less the substrate's.", "conduction_offset_eV": "The film's conduction edge less the substrate's.", "work_of_separation_J_per_m2": "The energy to part the interface into two relaxed slabs, with the film still strained.", "shortest_distance_across_A": "The shortest distance between an atom of the substrate and one of the film.", "interface_dipole_eV": "How far joining raises the film's levels against the substrate's, from where a common vacuum level puts them."}, "search": ["the learned potential PET-MAD, with D3's dispersion, relaxed 32 placings, and has a work of separation of 1.01 J/m² for this one", "BaSrTi₂O₆ ends, before relaxing and in one cell of its face, in O₂, BaSrTi₂O₂ at 1.4 Å, O₄ at 2.8 Å (the cut goes through a plane of O₄, and leaves it partly filled, with O₂)", "Sr₂Ta₂O₇ ends, before relaxing and in one cell of its face, in SrO₂, TaO at 1.6 Å", "BaSrTi₂O₆'s indices are on its ordered cell's axes, and its (100) is the (110) face of its parent perovskite"], "other_endings": [], "bonding": "shortest distance across 2.40 Å (Sr–O, the film's atom first); contacts within 1.17 times their covalent radii and 0.7 Å of both atoms' shortest: Sr–O 4.5 per nm² at 2.40 Å, O–Sr 4.5 per nm² at 2.87 Å, O–Ba 4.5 per nm² at 2.96–2.97 Å", "structure": {"cell_A": [[5.577, 0.0, 0.0], [0.0, 7.928, 0.0], [0.0, 0.0, 60.48]], "symbols": "O O Ba Sr Ti Ti O O O O O O Ba Sr Ti Ti O O O O O O Ba Sr Ti Ti O O O O O O Ba Sr Ti Ti O O O O O O Ba Sr Ti Ti O O O O O O Ba Sr Ti Ti O O O O O O Ba Sr Ti Ti O O O O Sr O O Ta O O O Ta Sr O O O O Sr Ta O O O Ta O O Sr Sr O O Ta O O O Ta Sr O O O O Sr Ta O O O Ta O O Sr Sr O O Ta O O O Ta Sr O O O O Sr Ta O O O Ta O O Sr Sr O O Ta O O O Ta Sr O O O O Sr Ta O O O Ta O O Sr", "substrate_atoms": 70, "positions_from_the_learned_potential_A": [[1.21, 2.05, 7.35], [4.34, 5.78, 7.35], [5.57, 7.88, 8.28], [5.55, 3.92, 8.52], [3.04, 5.9, 8.52], [2.51, 1.96, 8.51], [2.77, 7.87, 8.4], [2.8, 3.89, 8.51], [4.06, 5.95, 10.01], [1.21, 5.86, 9.71], [1.5, 1.87, 10.0], [4.34, 1.91, 9.73], [2.77, 3.93, 11.28], [2.8, 7.92, 11.27], [5.52, 1.98, 11.24], [0.05, 5.98, 11.24], [5.57, 3.87, 11.24], [0.02, 7.84, 11.25], [1.4, 1.91, 12.64], [4.18, 1.91, 12.64], [4.19, 5.87, 12.65], [1.39, 5.87, 12.65], [0.0, 7.89, 14.04], [0.0, 3.95, 14.04], [2.79, 5.95, 14.04], [2.79, 1.98, 14.04], [2.79, 7.84, 14.04], [2.79, 3.88, 14.04], [4.19, 5.87, 15.43], [1.39, 5.87, 15.43], [1.4, 1.91, 15.44], [4.18, 1.91, 15.44], [2.79, 3.93, 16.83], [2.79, 7.92, 16.83], [0.0, 1.98, 16.83], [0.0, 5.95, 16.83], [0.0, 3.88, 16.83], [0.0, 7.84, 16.83], [1.4, 1.91, 18.22], [4.18, 1.91, 18.22], [4.19, 5.87, 18.23], [1.39, 5.87, 18.23], [0.0, 7.89, 19.62], [0.0, 3.95, 19.62], [2.79, 5.95, 19.62], [2.79, 1.98, 19.62], [2.79, 7.84, 19.62], [2.79, 3.88, 19.62], [4.14, 5.91, 21.09], [1.36, 5.87, 20.93], [1.45, 1.87, 21.1], [4.21, 1.92, 20.93], [2.81, 3.93, 22.33], [2.78, 7.91, 22.31], [0.06, 2.02, 22.45], [5.53, 5.99, 22.45], [0.02, 3.86, 22.34], [5.56, 7.83, 22.44], [1.16, 1.95, 24.04], [4.04, 1.87, 23.56], [4.46, 5.8, 24.07], [1.57, 5.94, 23.55], [0.01, 7.88, 25.61], [0.03, 3.91, 25.72], [2.65, 5.93, 24.96], [2.97, 1.98, 24.97], [2.82, 7.85, 25.04], [2.79, 3.89, 25.08], [1.5, 5.84, 26.34], [4.12, 1.97, 26.34], [0.04, 3.91, 52.64], [4.26, 5.89, 53.12], [1.4, 5.89, 53.13], [2.83, 5.89, 51.99], [2.82, 3.91, 51.65], [4.17, 5.89, 50.26], [1.46, 5.89, 50.27], [0.03, 5.89, 49.02], [2.82, 3.91, 49.03], [0.03, 3.91, 48.82], [4.21, 5.89, 47.53], [1.43, 5.89, 47.53], [2.82, 7.87, 46.25], [0.03, 7.87, 46.05], [2.82, 5.89, 46.03], [4.27, 5.9, 44.81], [1.38, 5.87, 44.81], [0.03, 7.87, 43.43], [0.03, 5.89, 43.15], [4.27, 5.88, 41.86], [1.38, 5.9, 41.86], [2.82, 7.87, 41.67], [0.03, 5.89, 39.68], [4.16, 3.92, 39.49], [1.48, 3.9, 39.49], [2.82, 3.91, 38.21], [2.82, 5.89, 37.93], [4.17, 7.85, 36.55], [1.48, 7.89, 36.55], [0.03, 3.91, 35.33], [2.82, 5.89, 35.3], [0.03, 5.89, 35.11], [4.21, 3.91, 33.83], [1.43, 3.91, 33.83], [2.73, 5.89, 32.53], [0.05, 5.89, 32.36], [2.82, 3.91, 32.33], [4.26, 4.04, 31.1], [1.38, 3.78, 31.1], [0.35, 5.89, 29.73], [0.03, 3.9, 29.42], [4.25, 7.63, 28.23], [1.39, 0.18, 28.22], [2.59, 5.88, 28.47], [0.04, 7.87, 52.64], [4.26, 1.92, 53.12], [1.4, 1.92, 53.13], [2.83, 1.92, 51.99], [2.82, 7.87, 51.65], [4.17, 1.92, 50.26], [1.46, 1.93, 50.27], [0.03, 1.93, 49.02], [2.82, 7.87, 49.03], [0.03, 7.87, 48.82], [4.21, 1.93, 47.53], [1.43, 1.92, 47.53], [2.82, 3.91, 46.25], [0.03, 3.91, 46.05], [2.82, 1.93, 46.03], [4.27, 1.94, 44.81], [1.38, 1.91, 44.81], [0.03, 3.91, 43.43], [0.03, 1.92, 43.15], [4.27, 1.91, 41.86], [1.38, 1.94, 41.86], [2.82, 3.91, 41.67], [0.03, 1.93, 39.68], [4.16, 7.89, 39.49], [1.48, 7.86, 39.49], [2.82, 7.87, 38.21], [2.82, 1.93, 37.93], [4.17, 3.89, 36.55], [1.48, 3.93, 36.55], [0.03, 7.87, 35.33], [2.82, 1.93, 35.3], [0.03, 1.93, 35.11], [4.21, 7.88, 33.83], [1.43, 7.87, 33.83], [2.92, 1.93, 32.53], [0.02, 1.93, 32.36], [2.82, 7.87, 32.33], [4.27, 7.74, 31.12], [1.38, 0.08, 31.11], [5.29, 1.93, 29.74], [0.03, 7.87, 29.43], [4.27, 4.16, 28.19], [1.38, 3.65, 28.19], [3.05, 1.93, 28.49]], "relaxed_positions_A": [[1.21, 2.05, 7.35], [4.34, 5.78, 7.35], [5.57, 7.88, 8.28], [5.55, 3.92, 8.52], [3.04, 5.9, 8.52], [2.51, 1.96, 8.51], [2.77, 7.87, 8.4], [2.8, 3.89, 8.51], [4.06, 5.95, 10.01], [1.21, 5.86, 9.71], [1.5, 1.87, 10.0], [4.34, 1.91, 9.73], [2.77, 3.93, 11.28], [2.8, 7.92, 11.27], [5.52, 1.98, 11.24], [0.05, 5.98, 11.24], [5.57, 3.87, 11.24], [0.02, 7.84, 11.25], [1.4, 1.91, 12.64], [4.18, 1.91, 12.64], [4.19, 5.87, 12.65], [1.39, 5.87, 12.65], [0.0, 7.89, 14.04], [0.0, 3.95, 14.04], [2.79, 5.95, 14.04], [2.79, 1.98, 14.04], [2.79, 7.84, 14.04], [2.79, 3.88, 14.04], [4.19, 5.87, 15.43], [1.39, 5.87, 15.43], [1.4, 1.91, 15.44], [4.18, 1.91, 15.44], [2.79, 3.93, 16.83], [2.79, 7.92, 16.83], [0.0, 1.98, 16.83], [0.0, 5.95, 16.83], [0.0, 3.88, 16.83], [0.0, 7.84, 16.83], [1.4, 1.91, 18.22], [4.18, 1.91, 18.22], [4.19, 5.87, 18.23], [1.39, 5.87, 18.23], [0.0, 7.89, 19.62], [0.0, 3.95, 19.62], [2.79, 5.95, 19.62], [2.79, 1.98, 19.62], [2.79, 7.84, 19.62], [2.79, 3.88, 19.62], [4.14, 5.9, 21.1], [1.36, 5.87, 20.94], [1.45, 1.87, 21.1], [4.21, 1.92, 20.94], [2.8, 3.93, 22.34], [2.79, 7.91, 22.32], [0.05, 2.02, 22.44], [5.54, 5.98, 22.45], [0.02, 3.86, 22.34], [5.56, 7.83, 22.44], [1.14, 1.95, 24.05], [4.03, 1.87, 23.56], [4.47, 5.8, 24.07], [1.58, 5.94, 23.55], [0.01, 7.87, 25.59], [0.03, 3.91, 25.66], [2.65, 5.91, 24.97], [2.96, 1.96, 24.97], [2.81, 7.86, 25.04], [2.78, 3.89, 25.07], [1.49, 5.84, 26.33], [4.13, 1.97, 26.33], [0.04, 3.91, 52.63], [4.26, 5.89, 53.12], [1.4, 5.89, 53.13], [2.83, 5.89, 51.99], [2.82, 3.91, 51.65], [4.17, 5.89, 50.26], [1.46, 5.89, 50.26], [0.03, 5.89, 49.02], [2.82, 3.91, 49.03], [0.03, 3.91, 48.81], [4.21, 5.89, 47.53], [1.43, 5.89, 47.53], [2.82, 7.87, 46.25], [0.03, 7.87, 46.05], [2.82, 5.89, 46.03], [4.27, 5.9, 44.81], [1.38, 5.87, 44.8], [0.03, 7.87, 43.42], [0.03, 5.89, 43.15], [4.27, 5.88, 41.86], [1.37, 5.9, 41.86], [2.82, 7.87, 41.67], [0.03, 5.89, 39.68], [4.16, 3.92, 39.49], [1.48, 3.9, 39.49], [2.82, 3.91, 38.21], [2.82, 5.89, 37.93], [4.16, 7.85, 36.55], [1.48, 7.89, 36.55], [0.03, 3.91, 35.33], [2.82, 5.89, 35.3], [0.03, 5.89, 35.11], [4.21, 3.91, 33.83], [1.43, 3.9, 33.83], [2.73, 5.89, 32.52], [0.05, 5.89, 32.35], [2.82, 3.91, 32.33], [4.26, 4.04, 31.1], [1.38, 3.77, 31.1], [0.35, 5.89, 29.73], [0.03, 3.91, 29.41], [4.25, 7.62, 28.22], [1.38, 0.19, 28.21], [2.57, 5.88, 28.47], [0.04, 7.87, 52.63], [4.26, 1.92, 53.12], [1.4, 1.92, 53.13], [2.83, 1.92, 51.99], [2.82, 7.87, 51.65], [4.17, 1.92, 50.26], [1.46, 1.93, 50.26], [0.03, 1.92, 49.02], [2.82, 7.87, 49.03], [0.03, 7.87, 48.81], [4.21, 1.93, 47.53], [1.43, 1.92, 47.53], [2.82, 3.91, 46.25], [0.03, 3.91, 46.05], [2.82, 1.92, 46.03], [4.27, 1.94, 44.81], [1.38, 1.91, 44.8], [0.03, 3.91, 43.42], [0.03, 1.92, 43.15], [4.27, 1.91, 41.86], [1.37, 1.94, 41.86], [2.82, 3.91, 41.67], [0.03, 1.93, 39.68], [4.16, 7.88, 39.49], [1.48, 7.86, 39.49], [2.82, 7.87, 38.21], [2.82, 1.93, 37.93], [4.16, 3.89, 36.55], [1.48, 3.92, 36.55], [0.03, 7.87, 35.33], [2.82, 1.92, 35.3], [0.03, 1.93, 35.11], [4.21, 7.87, 33.83], [1.43, 7.87, 33.83], [2.91, 1.93, 32.52], [0.02, 1.93, 32.35], [2.82, 7.87, 32.33], [4.26, 7.74, 31.11], [1.38, 0.08, 31.1], [5.28, 1.93, 29.73], [0.03, 7.87, 29.42], [4.27, 4.17, 28.19], [1.37, 3.64, 28.19], [3.06, 1.93, 28.48]], "largest_force_eV_per_A": 0.011}, "notes_on_the_results": {"warnings": ["BaSrTi₂O₆'s bare levels, and so the dipole, are those of its partly filled plane, and may be far from a real surface's. So may the line-up, where the crystals hardly bond."]}, "run_times": ["structure search with the learned potential PET-MAD and D3 (158 atoms): 387 s on 16 vCPUs (AMD EPYC).", "r²SCAN+rVV10 potentials and edges of a bulk crystal in our DFT code, 2 runs (10 to 22 atoms): 7 to 10 s each on 16 vCPUs (AMD EPYC).", "HSE06 band edges of a bulk crystal in our DFT code (10 atoms): 11 s on 16 vCPUs (AMD EPYC).", "HSE06 band edges of a bulk crystal in our DFT code (22 atoms): 16 s on 60 vCPUs (Intel Xeon).", "r²SCAN+rVV10 relaxation of a slab in our DFT code, 3 runs (70 to 158 atoms): 74 to 588 s each on 16 vCPUs (AMD EPYC).", "r²SCAN+rVV10 single point of a slab in our DFT code, 3 runs (70 to 158 atoms): 55 to 309 s each on 16 vCPUs (AMD EPYC)."]}